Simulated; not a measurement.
{"property": "nucleation of a metal on a surface: a small cluster", "metal": "Ir", "atoms": 2, "substrate": "4H-SiC(0001), with one H on each top Si atom", "series": ["Ir clusters on 4H-SiC(0001), with one H on each top Si atom, by the number of atoms", "Clusters of 2 atoms on 4H-SiC(0001), with one H on each top Si atom, by the metal", "Clusters of 2 Ir atoms, by the substrate"], "slab": "The slab was cut from the bulk crystal, with 4 bilayers and an H-capped back. The lowest bilayer and its H are held. Its cell has 120 atoms. It ends on a hexagonally stacked bilayer, which is one of this polytype's two sorts of terrace.", "method": "Plane-wave PAW DFT, with a dipole correction, a 2×2 k-mesh and 0.03 eV of Gaussian smearing, from which the energies are extrapolated to none. r²SCAN+rVV10 (cutoff 570 eV) chose the structures. PBEsol (510 eV) and rev-vdW-DF2 (510 eV) relaxed those again wherever they give a value, with no wider search. All are on r²SCAN+rVV10's lattice. HSE06+D3(BJ) (510 eV) gives single points on r²SCAN+rVV10's structures. In the DFT code each final energy had a search for lower electronic states with collinear spins, which doesn't try every magnetic order. There is no spin–orbit, zero-point or thermal term, and no vibrations were calculated. The free atom is in each method's lowest state, which needn't be the real atom's.", "search": "The learned potentials PET-MAD-S v1.6.0 and PET-OMat-S v1.0.0 (with D3) and a third one relaxed 430 random, grown and altered starts, and any that split or came within 4.3 Å of its periodic image was dropped. r²SCAN+rVV10 at 450 eV on a 1×1 k-mesh shifted off Γ began to relax 8 of their low structures, and went on with 2, of which 1 had the full settings. A potential also chose some of the relaxations' steps, but every structure here ends on DFT's own forces (at most 0.06 eV/Å, or 0.08 in the other relaxed methods).", "definitions": "On the learned potentials most of this metal's clusters break bonds of this surface, so flat and heaped ones aren't compared. The energies are of the lowest structure that was met by relaxing clusters onto the surface, and include any reaction, so the binding against free atoms is only a lower bound. A positive binding is a gain.", "known_errors": "This method missed our own marks against measurements. In r²SCAN+rVV10, dimers' binding on metals had a median error of 47% (0.09 eV; always guessing the measured median gives 34%), too strong in 6 of 14, with the right sign in 10 of 11 changes over 0.1 eV. Lone atoms' binding, nearly all on metals, had a median error of 26% (0.53 eV; always guessing the measured median gives 15%), too strong in 21 of 26, with the right sign in 48 of 62 changes over 0.1 eV. Whether the flat cluster of six is the lower gave the observed wetting in 50 of 59 pairs, and wrongly said 'wets' in 9 and 'does not wet' in 0, while guessing that metals alone are wetted gets 50. No nitride, silica or passivated face was among these. A search of twice the effort from another seed, on 5 random pairs of this sort, ended over 0.1 eV lower for 3 of 10 structures and as much higher for 1 (by at most 0.6 eV, or 4% of that one's binding against free atoms).", "doubts": ["Some of these results are doubtful; see the notes after them."], "energies_eV": {"binding per atom, against lone adatoms": {"r²SCAN+rVV10": 0.55, "PBEsol": 0.47, "rev-vdW-DF2": 0.63, "HSE06+D3(BJ)": 0.6}, "energy per atom over the bulk metal": {"r²SCAN+rVV10": 2.29, "PBEsol": 1.98, "rev-vdW-DF2": 2.2}, "binding per atom, against free atoms": {"r²SCAN+rVV10": 5.29, "PBEsol": 6.39, "rev-vdW-DF2": 5.51, "HSE06+D3(BJ)": 5.2}}, "agreement_on_the_sign": {"binding per atom, against lone adatoms": "all 4 methods agree"}, "structures_in_r²SCAN+rVV10": {"surface_cell_ang": [[10.65, 0.0], [-5.33, 9.22]], "lowest": {"shape": "a line", "distances_between_neighbours_ang": [2.76], "each_atom's_nearest_in_the_slab_ang": ["H 1.59, H 1.72, H 1.78, H 1.79, Si 2.42, Si 2.58, Si 2.59", "H 1.71, H 1.75, Si 2.35, Si 2.41, Si 2.60"], "heights_over_the_clean_slab's_highest_atom_but_H_ang": [1.88, 1.82], "slab_bonds_parted": {"H–Si": 2}, "largest_move_of_a_slab_atom_but_H_ang": 0.16, "bader_charge_e": -1.04, "atoms'_Hirshfeld_moments_muB": [0.0, 0.0], "moment_of_the_cell_muB": 0.0, "highest_filled_and_lowest_empty_level_on_the_mesh_from_the_vacuum_eV": [-5.69, -3.62], "binding_within_the_cluster_lifted_off_and_frozen_eV": 2.61, "binding_of_that_frozen_cluster_to_the_slab_eV": 7.97, "distance_to_its_periodic_image_ang": 8.3, "atoms_from_its_middle_ang": ["Ir -1.17 -0.73 0.03", "Ir 1.17 0.73 -0.03"], "nearest_slab_atoms_ang": ["H -0.20 -1.84 0.64", "H -0.39 0.73 0.68", "H -2.23 -2.07 -0.12", "H 2.90 0.92 -0.21", "H -2.34 0.58 -0.29", "Si 0.54 2.11 -1.83", "Si 0.41 -0.72 -1.80", "Si -2.16 0.65 -1.92", "Si -2.12 -2.23 -1.85", "Si 3.00 0.73 -1.88", "C -0.45 0.74 -2.62", "C -0.37 -2.35 -2.48", "C 2.22 -0.85 -2.50", "C 2.26 2.30 -2.55", "C -3.13 -0.82 -2.54"]}}, "states_in_HSE06+D3(BJ)": {"lowest": {"moment_of_the_cell_muB": 0.0, "highest_filled_and_lowest_empty_level_on_the_mesh_from_the_vacuum_eV": [-6.08, -3.25]}, "clean slab": {"band_edges_from_the_vacuum_on_a_3x3_mesh_through_Gamma_eV": [-6.5, -3.08]}}, "lone_adatom": {"binding_against_the_free_atom_eV": {"r²SCAN+rVV10": 4.74, "PBEsol": 5.92, "rev-vdW-DF2": 4.88, "HSE06+D3(BJ)": 4.6}, "in_r²SCAN+rVV10": {"each_atom's_nearest_in_the_slab_ang": ["H 1.58, H 1.58, H 1.81, C 2.29, Si 2.32, Si 2.32, Si 2.51"], "heights_over_the_clean_slab's_highest_atom_but_H_ang": [1.57], "slab_bonds_parted": {"H–Si": 2}, "largest_move_of_a_slab_atom_but_H_ang": 0.1, "bader_charge_e": -0.72, "atoms'_Hirshfeld_moments_muB": [0.4], "moment_of_the_cell_muB": 1.0, "highest_filled_and_lowest_empty_level_on_the_mesh_from_the_vacuum_eV": [-4.83, -4.0]}}, "free_atom's_unpaired_electrons": {"r²SCAN+rVV10": 3.0, "PBEsol": 3.0, "rev-vdW-DF2": 3.0, "HSE06+D3(BJ)": 3.0}, "bulk_metal_cohesive_energy_eV": {"r²SCAN+rVV10": 7.58, "PBEsol": 8.38, "rev-vdW-DF2": 7.71}, "clean_slab_in_r²SCAN+rVV10": {"band_edges_from_the_vacuum_on_a_3x3_mesh_through_Gamma_eV": [-6.13, -3.29]}, "notes_on_the_results": {"doubts": ["On the learned potentials, bonds of the slab parted under 100% of the clusters of four that were let down on it. Such structures are many, so a lower one may well have been missed, for the lone adatom too."]}, "run_times": ["relaxations with a learned potential, and not DFT, 3 runs (121 to 122 atoms): 9 to 20 s each on one shared H100.", "search for a cluster's structures on the learned potential PET-MAD-S v1.6.0, 2 runs (121 to 122 atoms): 544 to 1,622 s each on 8 vCPUs (AMD EPYC, Intel Xeon).", "search for a cluster's structures on the learned potential PET-OMat-S v1.0.0, 2 runs (121 to 122 atoms): 794 to 840 s each on 8 vCPUs (AMD EPYC, Intel Xeon).", "r²SCAN+rVV10 points of a first look at a cluster, in the DFT code, 11 runs (121 to 122 atoms): 73 to 177 s each on 8 vCPUs (AMD EPYC, Intel Xeon).", "r²SCAN+rVV10 points of a first look at a cluster (first steps chosen on PET-MAD-S v1.6.0, corrected to them), in the DFT code, 3 runs (121 to 122 atoms): 91 to 154 s each on 8 vCPUs (AMD EPYC, Intel Xeon).", "r²SCAN+rVV10 points of a first look at a cluster (first steps chosen on PET-OMat-S v1.0.0, corrected to them), in the DFT code, 2 runs (121 to 122 atoms): 160 to 182 s each on 8 vCPUs (AMD EPYC, Intel Xeon).", "r²SCAN+rVV10 points that relax a cluster, in the DFT code (122 atoms): 40 s on 8 vCPUs (AMD EPYC).", "r²SCAN+rVV10 points that relax a cluster (first steps chosen on PET-MAD-S v1.6.0, corrected to them), in the DFT code, 2 runs (121 to 122 atoms): 32 to 276 s each on 8 vCPUs (AMD EPYC, Intel Xeon).", "r²SCAN+rVV10 points that relax a cluster, with the search for lower states, in the DFT code (122 atoms): 235 s on 16 vCPUs (AMD EPYC).", "PBEsol points that relax a cluster, with the search for lower states, in the DFT code (122 atoms): 153 s on 16 vCPUs (Intel Xeon).", "rev-vdW-DF2 points that relax a cluster, with the search for lower states, in the DFT code (122 atoms): 127 s on 16 vCPUs (Intel Xeon).", "HSE06+D3(BJ) single point of a cluster on its slab, with the search for lower states, in the DFT code, 2 runs (121 to 122 atoms): 29 to 30 s each on one H200.", "r²SCAN+rVV10 single points of a cluster lifted off its slab, with the search for lower states, in the DFT code (2 atoms): 184 s on 8 vCPUs (AMD EPYC).", "r²SCAN+rVV10 relaxation of a clean slab (120 atoms): 79 s on 16 vCPUs (AMD EPYC).", "test of whether clusters break a slab's bonds, on the learned potential PET-MAD-S v1.6.0 (124 atoms): 375 s on 4 vCPUs (AMD EPYC).", "test of whether clusters break a slab's bonds, on the learned potential PET-OMat-S v1.0.0 (124 atoms): 245 s on 4 vCPUs (AMD EPYC).", "drawing of a cluster's random starts, 5 runs (121 to 123 atoms): 2 to 4 s each on 4 vCPUs (AMD EPYC).", "r²SCAN+rVV10 points that relax a cluster (first steps chosen on PET-OMat-S v1.0.0, corrected to them), in the DFT code (121 atoms): 27 s on 8 vCPUs (AMD EPYC).", "r²SCAN+rVV10 points that relax a cluster, with the search for lower states (first steps chosen on PET-OMat-S v1.0.0, corrected to them), in the DFT code (121 atoms): 309 s on 16 vCPUs (Intel Xeon).", "PBEsol relaxation of a clean slab, 2 runs (120 atoms): 12 to 90 s each on 16 vCPUs (AMD EPYC).", "PBEsol points that relax a cluster, with the search for lower states (first steps chosen on PET-OMat-S v1.0.0, corrected to them), in the DFT code (121 atoms): 114 s on 16 vCPUs (AMD EPYC).", "rev-vdW-DF2 relaxation of a clean slab, 2 runs (120 atoms): 23 to 136 s each on 16 vCPUs (AMD EPYC).", "rev-vdW-DF2 points that relax a cluster, with the search for lower states (first steps chosen on PET-OMat-S v1.0.0, corrected to them), in the DFT code (121 atoms): 203 s on 16 vCPUs (Intel Xeon).", "r²SCAN+rVV10 single point of a clean slab, with the search for lower states, in the DFT code (120 atoms): 90 s on 16 vCPUs (AMD EPYC).", "r²SCAN+rVV10 states of a free atom in the DFT code (1 atoms): 242 s on 8 vCPUs (AMD EPYC).", "r²SCAN+rVV10 relaxation of a bulk metal in the DFT code (1 atoms): 12 s on 8 vCPUs (AMD EPYC).", "r²SCAN+rVV10 single point of a clean slab, for its band edges, in the DFT code (120 atoms): 10 s on one H200.", "PBEsol single point of a clean slab, with the search for lower states, in the DFT code (120 atoms): 57 s on 16 vCPUs (AMD EPYC).", "PBEsol states of a free atom in the DFT code (1 atoms): 33 s on 8 vCPUs (AMD EPYC).", "PBEsol relaxation of a bulk metal in the DFT code (1 atoms): 8 s on 8 vCPUs (AMD EPYC).", "rev-vdW-DF2 single point of a clean slab, with the search for lower states, in the DFT code (120 atoms): 67 s on 16 vCPUs (AMD EPYC).", "rev-vdW-DF2 states of a free atom in the DFT code (1 atoms): 81 s on 8 vCPUs (AMD EPYC).", "rev-vdW-DF2 relaxation of a bulk metal in the DFT code (1 atoms): 10 s on 8 vCPUs (AMD EPYC).", "HSE06+D3(BJ) single point of a clean slab, with the search for lower states, in the DFT code (120 atoms): 38 s on one H200.", "HSE06+D3(BJ) states of a free atom in the DFT code (1 atoms): 86 s on 8 vCPUs (AMD EPYC).", "HSE06+D3(BJ) single point of a clean slab, for its band edges, in the DFT code (120 atoms): 13 s on one H200."]}